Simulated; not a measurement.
{"formula": "YPdPtSi2", "space_group": "P4/nmm", "property": "Bader charges", "method": {"name": "r²SCAN, with Bader's analysis of the density", "program": "our DFT code", "known_error": "In our tests on over 100 crystals, our DFT code's and VASP's mean charges of an element differed by 0.01 e in the median, and by about 0.3 e at most, in perchlorates, where our DFT code's match a calculation with all the electrons."}, "notes": ["Sites are numbered by element in the order of the structure's list, and are given only where an element's atoms differ by 0.05 e or more.", "A Bader charge is not an oxidation state: in a salt it's usually smaller, and in an alloy it also counts how the atoms share the space.", "Our own script averages the atoms' charges, and gives any maximum of the density on a bond between two like atoms of a non-metal or metalloid to those atoms.", "Electrons between the atoms, as in an electride, count as an atom's unless the density has a maximum there.", "The values leave out spin–orbit coupling."], "values": {"mean_charges_e": {"Y": 1.8, "Pd": -0.87, "Pt": -2.4, "Si": 0.74}, "charges_of_unlike_sites_e": {"Si1": 1.1, "Si2": 0.37}, "mean_basin_volumes_Å3": {"Y": 15.0, "Pd": 19.5, "Pt": 25.8, "Si": 12.7}}, "structure": {"origin_choice": 2, "cell": {"a": 4.169, "c": 9.868}, "sites": [["Y", "2c", 0.25, 0.25, 0.2525], ["Pd", "2a", 0.75, 0.25, 0], ["Pt", "2c", 0.25, 0.25, 0.6239], ["Si", "2b", 0.75, 0.25, 0.5], ["Si", "2c", 0.25, 0.25, 0.8666]], "relaxed_in": "r²SCAN", "starting_structure": "a guess, made by putting other elements into another crystal's structure, and relaxing or resizing it with learned potentials"}, "ground_state": {"method": "r²SCAN", "program": "our DFT code", "energy_above_hull_meV_per_atom": 0, "magnetic_order": "none"}, "run_times": {"this_property": ["Our DFT code, r²SCAN single point with Bader charges (10 atoms, 576 k-points): 29 s on 4 vCPUs (AMD EPYC)."]}}